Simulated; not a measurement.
{"material": "F-43m ZnSe(110) on R-3c AlF₃(10-14)", "family": "junctions of semiconductors and insulators", "design": {"substrate": "AlF3", "film": "ZnSe", "fit": 1}, "method": "One abrupt interface between two stoichiometric slabs in vacuum, at 0 K, with the film strained to the substrate. Indices are on the axes of each space group's standard setting. Each crystal was relaxed beforehand in r²SCAN+rVV10 in VASP. The learned potential PET-MAD ranked its faces and endings, and with D3 chose the arrangement, and but for magnetic metals and some other magnets set the film's thinning and inner displacements and each slab's far face, which DFT holds as they are. r²SCAN+rVV10 in our DFT code (PAW, 480 eV, dipole correction) relaxed up to 6 Å on each side of the interface, and the same atoms of each slab alone, for up to three pairs of endings. The values are those of the pair with the highest work of separation less the cost of its two cuts, which is the potential's less what the bare slabs gain in DFT. Band edges are those of the unstrained bulk crystals in HSE06, plus any spin–orbit shift from r²SCAN in VASP, lined up by the atoms' potentials in each slab's middle, and followed to the interface along any field there.", "check_against_measurements": {"summary": "The valence offsets were compared with published measurements on 103 pairs, whatever face was measured, and the conduction offsets on 40, many of them derived from measured gaps. They were 0.91 and 0.93 eV off (root mean square). Half of the valence offsets were within 0.38 eV, but 19 missed by over 1 eV, and the worst by 3.9 eV. Sorted afterwards, those with a face that is said to be made neutral by a partly filled plane, or with a warning of a field, did no better than predicting no change, and those with a gap of over 6 eV were about 1.2 eV off. The work and the dipole are unchecked. About a fifth of the library was added after this comparison: most of its magnets, ordered alloys and semimetals, every crystal of over 24 atoms, and those with Pr, Nd or a noble gas.", "properties": {"valence offset": {"bar": "missed, with a mean error in a change of 0.92 eV, against a bar of 0.35 and 1.76 for predicting no change", "least_change_taken_as_resolved": "0.95 eV"}, "conduction offset": {"bar": "missed, with a mean error in a change of 0.70 eV, against a bar of 0.35 and 1.42 for predicting no change", "least_change_taken_as_resolved": "0.95 eV"}}}, "known_limit": "Our DFT code often warns that a k-mesh, which is shifted off Γ, lacks the crystal's symmetry. For 107 bulk crystals with that warning, the HSE06 gaps were within 0.1 eV of VASP's. Its effect on the slabs is untested.", "warnings": ["Nothing tests how far the two crystals would react in time, or whether this interface could be grown. Other faces, endings or oxygen contents can give very different values."], "caution": "Some of these results are doubtful; see the notes after them.", "substrate": {"formula": "AlF3", "space_group": "R-3c", "lattice_lengths_A": [4.795, 4.795, 12.48], "face": "(10-14)", "cells_in_the_ending": 1, "outer_planes_before_relaxing": "F₂, Al₂F₂ at 1.0 Å, F₂ at 2.0 Å, F₂ at 2.5 Å", "on_the_relaxed_bare_face": "each element's outermost atom lies at a depth of 0.0 Å for F and 1.5 Å for Al", "hse06_gap_eV": 10.75, "r2scan_rvv10_gap_without_spin_orbit_coupling_eV": 9.22, "spin_orbit_coupling_included": false, "bare_ionisation_energy_eV": 14.04, "bare_electron_affinity_eV": 3.29}, "film": {"formula": "ZnSe", "space_group": "F-43m", "lattice_lengths_A": [5.645, 5.645, 5.645], "face": "(110)", "cells_in_the_ending": 1, "outer_planes_before_relaxing": "ZnSe, ZnSe at 2.0 Å", "on_the_relaxed_bare_face": "each element's outermost atom lies at a depth of 0.0 Å for Se and 0.6 Å for Zn", "note": "The lattice lengths are the unstrained crystal's, and the bare levels the strained film's.", "hse06_gap_eV": 2.34, "r2scan_rvv10_gap_without_spin_orbit_coupling_eV": 1.87, "spin_orbit_coupling_included": true, "bare_ionisation_energy_eV": 6.16, "bare_electron_affinity_eV": 3.82}, "fit": "3 cells of ZnSe(110) on 2 of AlF₃(10-14), with [1-1-2] along [20-2-1], in 66.4 Å² and 188 atoms; the film is strained by +0.2% and −1.9% in the plane and +0.7% along its normal", "values": {"valence_offset_eV": 6.42, "conduction_offset_eV": -1.98, "work_of_separation_J_per_m2": 0.54, "shortest_distance_across_A": 2.07, "interface_dipole_eV": -1.46, "alignment": "straddling (type I), with the lower conduction edge in ZnSe and the higher valence edge in ZnSe"}, "standard_errors": {"valence_offset_eV": 0.05, "conduction_offset_eV": 0.05, "interface_dipole_eV": 0.05}, "definitions": {"valence_offset_eV": "The film's valence edge less the substrate's.", "conduction_offset_eV": "The film's conduction edge less the substrate's.", "work_of_separation_J_per_m2": "The energy to part the interface into two relaxed slabs, with the film still strained.", "shortest_distance_across_A": "The shortest distance between an atom of the substrate and one of the film.", "interface_dipole_eV": "How far joining raises the film's levels against the substrate's, from where a common vacuum level puts them.", "standard_errors": "Rough allowances for tied endings, a field in a slab, charge in r²SCAN's bands or a semimetal's gap on the k-mesh. They aren't statistical, and leave out the method's own error."}, "search": ["the learned potential PET-MAD, with D3's dispersion, relaxed 64 placings of 3 pairs of endings, and has a work of separation of 0.57 J/m² for this one", "AlF₃ ends, before relaxing and in one cell of its face, in F₂, Al₂F₂ at 1.0 Å, F₂ at 2.0 Å, F₂ at 2.5 Å", "ZnSe ends, before relaxing and in one cell of its face, in ZnSe, ZnSe at 2.0 Å"], "other_endings": ["in the same DFT with AlF₃ ending in F, F at 0.5 Å, Al₂F₂ at 1.5 Å, F₂ at 2.5 Å (the cut goes through a plane of F₂, and leaves it partly filled, with F), which ranks 0.02 J/m² behind: valence offset +6.33 eV, conduction offset −2.07 eV, dipole −1.56 eV and work of separation 0.54 J/m², with a bare ionisation energy of 14.05 eV for AlF₃ and Zn–F nearest across (its joined cell's furthest atom, of F, moved 2.71 Å; less sure, for a rearranged joined cell and a rearranged bare slab)", "in the same DFT with AlF₃ ending in F₂, Al₂F₂ at 1.5 Å, F₂ at 2.5 Å, F₂ at 3.0 Å, which ranks 0.24 J/m² behind: valence offset +6.45 eV, conduction offset −1.95 eV, dipole −1.43 eV and work of separation 0.30 J/m², with a bare ionisation energy of 14.04 eV for AlF₃ and Zn–F nearest across (its joined cell's furthest atom, of F, moved 1.04 Å; less sure, for a rearranged bare slab)", "another pair of endings ties with the first, in this ranking or in the potential's alone, so its values could have come first"], "bonding": "shortest distance across 2.07 Å (Zn–F, the film's atom first); contacts within 1.17 times their covalent radii and 0.7 Å of both atoms' shortest: Zn–F 1.5 per nm² at 2.07 Å, Se–Al 3.0 per nm² at 2.67–2.77 Å", "structure": {"cell_A": [[0.0, 6.925, 0.0], [-9.59, 0.0, 0.0], [0.0, 0.0, 53.76]], "symbols": "F F Al Al F F F F F F Al Al F F F F F F Al Al F F F F F F Al Al F F F F F F Al Al F F F F F F Al Al F F F F F F Al Al F F F F F F Al Al F F F F F F Al Al F F F F F F Al Al F F F F F F Al Al F F F F F F Al Al F F F F F F Al Al F F F F F F Al Al F F F F F F Al Al F F F F F F Al Al F F F F Zn Se Zn Se Zn Se Zn Se Zn Se Zn Se Zn Se Zn Se Zn Se Zn Se Zn Se Zn Se Zn Se Zn Se Zn Se Zn Se Zn Se Zn Se Zn Se Zn Se Zn Se Zn Se Zn Se Zn Se Zn Se Zn Se Zn Se Zn Se Zn Se Zn Se", "substrate_atoms": 128, "positions_from_the_learned_potential_A": [[-1.68, 4.71, 6.95], [-3.16, 1.26, 6.97], [-2.44, 1.04, 8.44], [-2.36, 4.5, 8.43], [-1.9, 2.76, 8.54], [-2.89, 6.22, 8.54], [-3.87, 4.08, 9.3], [-0.92, 0.62, 9.3], [-3.39, 1.33, 9.91], [-1.4, 4.8, 9.9], [-9.57, 4.33, 10.86], [-0.02, 0.87, 10.86], [-4.29, 6.07, 10.88], [-0.5, 2.61, 10.88], [-1.47, 0.45, 11.83], [-3.32, 3.91, 11.83], [-0.93, 4.59, 12.38], [-3.86, 1.13, 12.38], [-2.4, 0.71, 13.36], [-2.4, 4.18, 13.36], [-1.91, 2.44, 13.36], [-2.88, 5.91, 13.36], [-3.84, 3.77, 14.35], [-0.96, 0.31, 14.35], [-3.35, 0.98, 14.86], [-1.44, 4.44, 14.86], [0.0, 4.03, 15.85], [-0.0, 0.57, 15.85], [-4.31, 5.76, 15.85], [-0.48, 2.3, 15.85], [-1.44, 0.16, 16.85], [-3.35, 3.63, 16.85], [-0.96, 4.3, 17.35], [-3.84, 0.83, 17.35], [-2.4, 0.43, 18.35], [-2.4, 3.89, 18.35], [-1.91, 2.16, 18.35], [-2.88, 5.62, 18.35], [-3.84, 3.48, 19.34], [-0.96, 0.02, 19.34], [-3.35, 0.69, 19.85], [-1.44, 4.15, 19.85], [0.0, 3.75, 20.84], [-0.0, 0.29, 20.84], [-4.31, 5.48, 20.84], [-0.48, 2.02, 20.84], [-1.44, 6.79, 21.89], [-3.35, 3.33, 21.87], [-0.94, 4.01, 22.37], [-3.87, 0.55, 22.38], [-2.44, 0.13, 23.37], [-2.36, 3.58, 23.35], [-1.89, 1.85, 23.37], [-2.9, 5.31, 23.37], [-3.79, 3.04, 24.36], [-1.03, 6.67, 24.44], [-3.37, 0.32, 24.95], [-1.47, 3.9, 24.92], [-9.49, 3.53, 25.78], [-4.9, 6.74, 25.82], [-4.32, 5.04, 25.71], [-0.51, 1.8, 25.76], [-0.06, 0.13, 27.46], [-4.05, 3.15, 27.25], [-6.47, 4.71, 6.95], [-7.95, 1.26, 6.97], [-7.24, 1.04, 8.44], [-7.15, 4.5, 8.43], [-6.69, 2.76, 8.54], [-7.68, 6.22, 8.54], [-8.67, 4.08, 9.3], [-5.72, 0.62, 9.3], [-8.19, 1.33, 9.91], [-6.2, 4.8, 9.9], [-4.77, 4.33, 10.86], [-4.82, 0.87, 10.86], [-9.09, 6.07, 10.88], [-5.3, 2.61, 10.88], [-6.27, 0.45, 11.83], [-8.12, 3.91, 11.83], [-5.73, 4.59, 12.38], [-8.66, 1.13, 12.38], [-7.19, 0.71, 13.36], [-7.19, 4.18, 13.36], [-6.71, 2.44, 13.36], [-7.68, 5.91, 13.36], [-8.63, 3.77, 14.35], [-5.75, 0.31, 14.35], [-8.15, 0.98, 14.86], [-6.24, 4.44, 14.86], [-4.8, 4.03, 15.85], [-4.8, 0.57, 15.85], [-9.11, 5.76, 15.85], [-5.28, 2.3, 15.85], [-6.24, 0.16, 16.85], [-8.15, 3.63, 16.85], [-5.75, 4.3, 17.35], [-8.63, 0.83, 17.35], [-7.19, 0.43, 18.35], [-7.19, 3.89, 18.35], [-6.71, 2.16, 18.35], [-7.68, 5.62, 18.35], [-8.63, 3.48, 19.34], [-5.75, 0.02, 19.34], [-8.15, 0.69, 19.85], [-6.24, 4.15, 19.85], [-4.8, 3.75, 20.84], [-4.8, 0.29, 20.84], [-9.11, 5.48, 20.84], [-5.28, 2.02, 20.84], [-6.26, 6.79, 21.8], [-8.11, 3.34, 21.78], [-5.73, 4.03, 22.37], [-8.65, 0.55, 22.37], [-7.18, 0.14, 23.3], [-7.21, 3.6, 23.3], [-6.68, 1.87, 23.3], [-7.68, 5.34, 23.35], [-8.72, 3.23, 24.16], [-5.72, 6.61, 24.24], [-8.06, 0.48, 24.86], [-6.26, 3.78, 24.85], [-4.83, 3.31, 25.73], [-9.51, 0.11, 25.76], [-9.13, 5.3, 25.78], [-5.31, 1.59, 25.85], [-6.28, 6.23, 26.74], [-8.05, 3.13, 26.55], [-2.84, 0.81, 46.17], [-3.77, 2.89, 46.81], [-3.07, 3.92, 44.73], [-3.84, 6.24, 44.61], [-3.06, 0.48, 42.61], [-0.63, 0.49, 42.65], [-3.07, 3.93, 40.63], [-3.84, 6.24, 40.63], [-3.07, 0.47, 38.62], [-0.64, 0.47, 38.62], [-3.07, 3.93, 36.61], [-3.84, 6.24, 36.61], [-3.07, 0.47, 34.6], [-0.64, 0.47, 34.6], [-3.01, 3.99, 32.63], [-3.85, 6.28, 32.55], [-3.06, 0.56, 30.52], [-0.66, 0.38, 30.66], [-3.06, 4.15, 28.77], [-3.7, 6.44, 28.39], [-6.04, 3.12, 46.17], [-6.97, 5.2, 46.81], [-6.27, 6.22, 44.73], [-7.04, 1.62, 44.61], [-6.26, 2.78, 42.61], [-3.83, 2.79, 42.65], [-6.26, 6.24, 40.63], [-7.04, 1.62, 40.63], [-6.26, 2.77, 38.62], [-3.84, 2.78, 38.62], [-6.26, 6.24, 36.61], [-7.04, 1.62, 36.61], [-6.26, 2.77, 34.6], [-3.84, 2.78, 34.6], [-6.28, 6.23, 32.57], [-7.05, 1.61, 32.66], [-6.25, 2.76, 30.68], [-3.83, 2.86, 30.66], [-6.06, 6.53, 28.92], [-6.9, 1.76, 28.68], [-9.23, 5.43, 46.17], [-0.57, 0.58, 46.81], [-9.47, 1.61, 44.73], [-0.64, 3.93, 44.61], [-9.45, 5.09, 42.61], [-7.03, 5.1, 42.65], [-9.46, 1.62, 40.63], [-0.64, 3.93, 40.63], [-9.46, 5.08, 38.62], [-7.04, 5.09, 38.62], [-9.46, 1.62, 36.61], [-0.64, 3.93, 36.61], [-9.46, 5.08, 34.6], [-7.04, 5.09, 34.6], [-9.47, 1.61, 32.6], [-0.6, 3.94, 32.53], [-9.47, 5.01, 30.38], [-7.04, 5.08, 30.56], [-9.23, 1.66, 28.91], [-0.73, 3.77, 28.38]], "relaxed_positions_A": [[-1.68, 4.71, 6.95], [-3.16, 1.26, 6.97], [-2.44, 1.04, 8.44], [-2.36, 4.5, 8.43], [-1.9, 2.76, 8.54], [-2.89, 6.22, 8.54], [-3.87, 4.08, 9.3], [-0.92, 0.62, 9.3], [-3.39, 1.33, 9.91], [-1.4, 4.8, 9.9], [-9.57, 4.33, 10.86], [-0.02, 0.87, 10.86], [-4.29, 6.07, 10.88], [-0.5, 2.61, 10.88], [-1.47, 0.45, 11.83], [-3.32, 3.91, 11.83], [-0.93, 4.59, 12.38], [-3.86, 1.13, 12.38], [-2.4, 0.71, 13.36], [-2.4, 4.18, 13.36], [-1.91, 2.44, 13.36], [-2.88, 5.91, 13.36], [-3.84, 3.77, 14.35], [-0.96, 0.31, 14.35], [-3.35, 0.98, 14.86], [-1.44, 4.44, 14.86], [0.0, 4.03, 15.85], [0.0, 0.57, 15.85], [-4.31, 5.76, 15.85], [-0.48, 2.3, 15.85], [-1.44, 0.16, 16.85], [-3.35, 3.63, 16.85], [-0.96, 4.3, 17.35], [-3.84, 0.83, 17.35], [-2.4, 0.43, 18.35], [-2.4, 3.89, 18.35], [-1.91, 2.16, 18.35], [-2.88, 5.62, 18.35], [-3.84, 3.48, 19.34], [-0.96, 0.02, 19.34], [-3.35, 0.69, 19.85], [-1.44, 4.15, 19.85], [0.0, 3.75, 20.84], [0.0, 0.29, 20.84], [-4.31, 5.48, 20.84], [-0.48, 2.02, 20.84], [-1.44, 6.8, 21.88], [-3.35, 3.34, 21.86], [-0.95, 4.01, 22.35], [-3.86, 0.54, 22.37], [-2.43, 0.13, 23.38], [-2.36, 3.59, 23.36], [-1.9, 1.85, 23.35], [-2.89, 5.31, 23.36], [-3.78, 3.04, 24.35], [-1.02, 6.67, 24.43], [-3.38, 0.32, 24.92], [-1.46, 3.89, 24.91], [-9.48, 3.53, 25.79], [-4.9, 6.75, 25.83], [-4.33, 5.05, 25.69], [-0.5, 1.8, 25.74], [-0.0, 0.13, 27.44], [-4.04, 3.16, 27.22], [-6.47, 4.71, 6.95], [-7.95, 1.26, 6.97], [-7.24, 1.04, 8.44], [-7.15, 4.5, 8.43], [-6.69, 2.76, 8.54], [-7.68, 6.22, 8.54], [-8.67, 4.08, 9.3], [-5.72, 0.62, 9.3], [-8.19, 1.33, 9.91], [-6.2, 4.8, 9.9], [-4.77, 4.33, 10.86], [-4.82, 0.87, 10.86], [-9.09, 6.07, 10.88], [-5.3, 2.61, 10.88], [-6.27, 0.45, 11.83], [-8.12, 3.91, 11.83], [-5.73, 4.59, 12.38], [-8.66, 1.13, 12.38], [-7.19, 0.71, 13.36], [-7.19, 4.18, 13.36], [-6.71, 2.44, 13.36], [-7.68, 5.91, 13.36], [-8.63, 3.77, 14.35], [-5.75, 0.31, 14.35], [-8.15, 0.98, 14.86], [-6.24, 4.44, 14.86], [-4.8, 4.03, 15.85], [-4.8, 0.57, 15.85], [-9.11, 5.76, 15.85], [-5.28, 2.3, 15.85], [-6.24, 0.16, 16.85], [-8.15, 3.63, 16.85], [-5.75, 4.3, 17.35], [-8.63, 0.83, 17.35], [-7.19, 0.43, 18.35], [-7.19, 3.89, 18.35], [-6.71, 2.16, 18.35], [-7.68, 5.62, 18.35], [-8.63, 3.48, 19.34], [-5.75, 0.02, 19.34], [-8.15, 0.69, 19.85], [-6.24, 4.15, 19.85], [-4.8, 3.75, 20.84], [-4.8, 0.29, 20.84], [-9.11, 5.48, 20.84], [-5.28, 2.02, 20.84], [-6.26, 6.79, 21.78], [-8.11, 3.35, 21.77], [-5.74, 4.03, 22.34], [-8.64, 0.55, 22.35], [-7.17, 0.14, 23.3], [-7.22, 3.6, 23.3], [-6.69, 1.87, 23.29], [-7.68, 5.35, 23.32], [-8.73, 3.24, 24.15], [-5.72, 6.62, 24.23], [-8.06, 0.49, 24.84], [-6.25, 3.79, 24.82], [-4.83, 3.32, 25.72], [-9.49, 0.11, 25.75], [-9.13, 5.3, 25.73], [-5.31, 1.6, 25.83], [-6.3, 6.24, 26.7], [-8.01, 3.13, 26.49], [-2.83, 0.83, 46.14], [-3.76, 2.91, 46.78], [-3.07, 3.94, 44.69], [-3.83, 6.26, 44.58], [-3.05, 0.5, 42.57], [-0.62, 0.51, 42.62], [-3.06, 3.95, 40.59], [-3.83, 6.26, 40.59], [-3.06, 0.49, 38.58], [-0.64, 0.49, 38.58], [-3.06, 3.95, 36.57], [-3.83, 6.26, 36.58], [-3.06, 0.49, 34.57], [-0.64, 0.49, 34.57], [-3.01, 4.02, 32.61], [-3.85, 6.31, 32.5], [-3.07, 0.6, 30.48], [-0.66, 0.4, 30.63], [-3.06, 4.19, 28.73], [-3.7, 6.49, 28.32], [-6.03, 3.14, 46.14], [-6.96, 5.22, 46.78], [-6.26, 6.24, 44.69], [-7.03, 1.64, 44.58], [-6.25, 2.81, 42.57], [-3.82, 2.82, 42.62], [-6.26, 6.26, 40.59], [-7.03, 1.65, 40.59], [-6.26, 2.79, 38.58], [-3.83, 2.8, 38.58], [-6.26, 6.26, 36.57], [-7.03, 1.65, 36.58], [-6.26, 2.79, 34.57], [-3.83, 2.8, 34.57], [-6.28, 6.25, 32.55], [-7.05, 1.63, 32.62], [-6.24, 2.79, 30.66], [-3.82, 2.9, 30.62], [-6.07, 6.53, 28.87], [-6.89, 1.78, 28.64], [-9.23, 5.45, 46.14], [-0.57, 0.6, 46.78], [-9.46, 1.63, 44.69], [-0.64, 3.95, 44.58], [-9.45, 5.11, 42.57], [-7.02, 5.12, 42.62], [-9.45, 1.64, 40.59], [-0.64, 3.95, 40.59], [-9.45, 5.1, 38.58], [-7.03, 5.11, 38.58], [-9.45, 1.64, 36.57], [-0.64, 3.95, 36.58], [-9.45, 5.1, 34.57], [-7.03, 5.11, 34.57], [-9.47, 1.64, 32.58], [-0.59, 3.96, 32.49], [-9.46, 5.02, 30.33], [-7.04, 5.1, 30.52], [-9.23, 1.68, 28.9], [-0.73, 3.79, 28.32]], "largest_force_eV_per_A": 0.066}, "notes_on_the_results": {"warnings": ["The joined cell has rearranged, moving an atom of F in AlF₃ by 1.7 Å, and another search could end elsewhere."]}, "run_times": ["structure search with the learned potential PET-MAD and D3 (188 atoms): 824 s on 16 vCPUs (Intel Xeon).", "r²SCAN+rVV10 potentials and edges of a bulk crystal in our DFT code, 2 runs (2 to 8 atoms): 5 to 9 s each on 16 vCPUs (AMD EPYC, Intel Xeon).", "HSE06 band edges of a bulk crystal in our DFT code, 2 runs (2 to 8 atoms): 6 to 10 s each on 16 vCPUs (AMD EPYC, Intel Xeon).", "r²SCAN+rVV10 relaxation of a slab in our DFT code, 7 runs (60 to 188 atoms): 30 to 1,311 s each on 16 vCPUs (Intel Xeon).", "r²SCAN+rVV10 single point of a slab in our DFT code, 7 runs (60 to 188 atoms): 27 to 358 s each on 16 vCPUs (AMD EPYC, Intel Xeon)."]}